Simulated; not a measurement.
{"series": "On oxides, a metal atom takes 3 Cl and then 1 PEt₃", "what_changes": "the surface", "about": "These values are gathered from the members' own records, and the series may have further members that aren't given here. A pair of members is compared in the methods that have both. The methods disagree on it if two put it in opposite orders, each by more than any stated margin, and it's otherwise too close to tell if one is within that margin. Signs are counted likewise. A percentage is null where the mean size is within the margin. Agreement between methods doesn't show that they're right.", "quantities": [{"quantity": "the energy to take up the last ligand, in eV", "methods_and_checks": ["A model of a step in thermal atomic layer etching. Materials and reagents are varied systematically, so this pair needn't be a known or workable etch. Each value is the energy of its equation's right side less the left, so a large positive one is a very unfavourable step. What isn't in square brackets is a gas. Each gas is the one written molecule, though some would condense or form dimers, as those of Al and Ga do strongly. Plane-wave PAW DFT, with no zero-point terms. Learned potentials proposed the structures, r²SCAN+rVV10 converged them, and any other method is a single point on those. RPBE has no dispersion term, so can put a state that dispersion binds, as it does a large adsorbed molecule, far too high. This sort of step hasn't been checked against measurements on surfaces. With two or more ligands on the atom, one search alone can miss a far lower form. "], "members": [{"member": "bare bixbyite In₂O₃(111)", "note": "[In with 3 Cl, 3 H] + PEt₃ → [In with 3 Cl and 1 PEt₃, 3 H]. With 3 Cl, 3 of the surface's own O have changed site. That state's energy includes this, on which the methods can differ much. With 3 Cl, a ligand is mainly bonded to a neighbouring In atom. With 3 Cl and 1 PEt₃, 1 Cl lies under the surface, and no way there was calculated. So that state's energy isn't that of binding on top. With 3 Cl and 1 PEt₃, 2 of the surface's own O have changed site. That state's energy includes this, on which the methods can differ much. PEt₃ is triethylphosphine. By a learned potential, the surface with 3 Cl and 1 PEt₃ on its In atom and 3 H on its O atoms is metastable by about 1.3 eV.", "r²SCAN+rVV10": -1.41, "HSE06-D3(BJ)": -1.59, "rev-vdW-DF2": -1.37, "RPBE": -0.49, "ωB97M-V": -1.51}, {"member": "bare bixbyite Y₂O₃(111)", "note": "[Y with 3 Cl, 3 H] + PEt₃ → [Y with 3 Cl and 1 PEt₃, 3 H]. With 3 Cl, 3 of the surface's own O have changed site. That state's energy includes this, on which the methods can differ much. With 3 Cl and 1 PEt₃, 1 Cl lies under the surface, and no way there was calculated. So that state's energy isn't that of binding on top. With 3 Cl and 1 PEt₃, 2 of the surface's own O have changed site. That state's energy includes this, on which the methods can differ much. PEt₃ is triethylphosphine. By a learned potential, the surface with 3 Cl and 1 PEt₃ on its Y atom and 3 H on its O atoms is metastable by about 0.9 eV.", "r²SCAN+rVV10": -0.49, "HSE06-D3(BJ)": -0.67, "rev-vdW-DF2": -0.49, "RPBE": 0.18, "ωB97M-V": -0.66}, {"member": "bare hexagonal La₂O₃(0001)", "note": "[La with 3 Cl, 3 H] + PEt₃ → [La with 3 Cl and 1 PEt₃, 3 H]. With 3 Cl, 1 of the surface's own O has changed site. That state's energy includes this, on which the methods can differ much. PEt₃ is triethylphosphine. Its own record lists a doubt.", "r²SCAN+rVV10": -0.8, "HSE06-D3(BJ)": -0.93, "rev-vdW-DF2": -0.69, "RPBE": 0.28, "ωB97M-V": -0.76}, {"member": "bare α-Al₂O₃(0001)", "note": "[Al with 3 Cl, 3 H] + PEt₃ → [Al with 3 Cl and 1 PEt₃, 3 H]. With 3 Cl, the Al atom has moved 5.6 Å from its site. With 3 Cl and 1 PEt₃, the Al atom has moved 4.7 Å from its site, and is already partly removed. With 3 Cl and 1 PEt₃, a ligand is mainly bonded to a neighbouring Al atom. In r²SCAN+rVV10 the last PEt₃'s uptake costs energy. Only forms that hold it on this Al atom were counted, so that state may be a forced one, whose energy includes the cost of opening the site, or a lower form was missed. The bonds that tie the atom to the surface fall from 3 to 1. PEt₃ is triethylphosphine. By a learned potential, the surface with 3 Cl and 1 PEt₃ on its Al atom and 3 H on its O atoms is metastable by about 3.0 eV.", "r²SCAN+rVV10": 0.95, "HSE06-D3(BJ)": 0.69, "rev-vdW-DF2": 0.98, "RPBE": 2.01, "ωB97M-V": 0.93}, {"member": "bare β-Ga₂O₃(010)", "note": "[Ga with 3 Cl, 3 H] + PEt₃ → [Ga with 3 Cl and 1 PEt₃, 3 H]. With 3 Cl, 1 of the surface's own O has changed site. That state's energy includes this, on which the methods can differ much. With 3 Cl, the Ga atom has moved 3.7 Å from its site, and is already partly removed. With 3 Cl and 1 PEt₃, 2 of the surface's own O have changed site. That state's energy includes this, on which the methods can differ much. With 3 Cl and 1 PEt₃, the Ga atom has moved 4.2 Å from its site, and is already partly removed. With 3 Cl and 1 PEt₃, a ligand is mainly bonded to a neighbouring Ga atom. PEt₃ is triethylphosphine. By a learned potential, the surface with 3 Cl and 1 PEt₃ on its Ga atom and 3 H on its O atoms is metastable by about 0.8 eV. The whole face can rebuild to a lower form.", "r²SCAN+rVV10": -1.25, "HSE06-D3(BJ)": -1.29, "rev-vdW-DF2": -1.14, "RPBE": -0.17, "ωB97M-V": -1.24}], "agreement": {"margin": 0.03, "all methods but RPBE": {"on_each_member's_sign": {"agree": 5, "disagree": 0}, "on_each_pair's_order": {"agree": 10, "disagree": 0}}, "all methods": {"on_each_member's_sign": {"agree": 3, "disagree": 2}, "on_each_pair's_order": {"agree": 9, "disagree": 1}}, "HSE06-D3(BJ) against r²SCAN+rVV10": {"on_each_member's_sign": {"agree": 5, "disagree": 0}, "on_each_pair's_order": {"agree": 10, "disagree": 0}, "mean_difference": -0.158, "mean_absolute_difference_as_percent_of_the_mean_size": 16.1, "mean_absolute_difference_in_changes_between_members_as_percent_of_their_mean_size": 8.9}, "rev-vdW-DF2 against r²SCAN+rVV10": {"on_each_member's_sign": {"agree": 5, "disagree": 0}, "on_each_pair's_order": {"agree": 10, "disagree": 0}, "mean_difference": 0.058, "mean_absolute_difference_as_percent_of_the_mean_size": 5.9, "mean_absolute_difference_in_changes_between_members_as_percent_of_their_mean_size": 5.5}, "ωB97M-V against r²SCAN+rVV10": {"on_each_member's_sign": {"agree": 5, "disagree": 0}, "on_each_pair's_order": {"agree": 10, "disagree": 0}, "mean_difference": -0.048, "mean_absolute_difference_as_percent_of_the_mean_size": 6.9, "mean_absolute_difference_in_changes_between_members_as_percent_of_their_mean_size": 9.7}, "RPBE against r²SCAN+rVV10": {"on_each_member's_sign": {"agree": 3, "disagree": 2}, "on_each_pair's_order": {"agree": 9, "disagree": 1}, "mean_difference": 0.962, "mean_absolute_difference_as_percent_of_the_mean_size": 98.2, "mean_absolute_difference_in_changes_between_members_as_percent_of_their_mean_size": 17.9}}}, {"quantity": "the energy for the atom to leave with its ligands, in eV", "methods_and_checks": ["A model of a step in thermal atomic layer etching. Materials and reagents are varied systematically, so this pair needn't be a known or workable etch. Each value is the energy of its equation's right side less the left, so a large positive one is a very unfavourable step. What isn't in square brackets is a gas. Each gas is the one written molecule, though some would condense or form dimers, as those of Al and Ga do strongly. Plane-wave PAW DFT, with no zero-point terms. Learned potentials proposed the structures, r²SCAN+rVV10 converged them, and any other method is a single point on those. RPBE has no dispersion term, so can put a state that dispersion binds, as it does a large adsorbed molecule, far too high. This sort of step hasn't been checked against measurements on surfaces. With two or more ligands on the atom, one search alone can miss a far lower form. "], "members": [{"member": "bare bixbyite In₂O₃(111)", "note": "[In with 3 Cl and 1 PEt₃, 3 H] → [vacancy, 3 H] + InCl₃(PEt₃). With 3 Cl and 1 PEt₃, 1 Cl lies under the surface, and no way there was calculated. So that state's energy isn't that of binding on top. With 3 Cl and 1 PEt₃, 2 of the surface's own O have changed site. That state's energy includes this, on which the methods can differ much. By a learned potential, the surface with 3 Cl and 1 PEt₃ on its In atom and 3 H on its O atoms is metastable by about 1.3 eV.", "r²SCAN+rVV10": 3.6, "HSE06-D3(BJ)": 3.56, "rev-vdW-DF2": 2.86, "RPBE": 0.48, "ωB97M-V": 3.78}, {"member": "bare bixbyite Y₂O₃(111)", "note": "[Y with 3 Cl and 1 PEt₃, 3 H] → [vacancy, 3 H] + YCl₃(PEt₃). With 3 Cl and 1 PEt₃, 1 Cl lies under the surface, and no way there was calculated. So that state's energy isn't that of binding on top. With 3 Cl and 1 PEt₃, 2 of the surface's own O have changed site. That state's energy includes this, on which the methods can differ much. By a learned potential, the surface with 3 Cl and 1 PEt₃ on its Y atom and 3 H on its O atoms is metastable by about 0.9 eV.", "r²SCAN+rVV10": 6.71, "HSE06-D3(BJ)": 6.95, "rev-vdW-DF2": 6.04, "RPBE": 3.59, "ωB97M-V": 7.19}, {"member": "bare hexagonal La₂O₃(0001)", "note": "[La with 3 Cl and 1 PEt₃, 3 H] → [vacancy, 3 H] + LaCl₃(PEt₃). Its own record lists a doubt.", "r²SCAN+rVV10": 4.91, "HSE06-D3(BJ)": 5.44, "rev-vdW-DF2": 4.23, "RPBE": 1.43, "ωB97M-V": 5.07}, {"member": "bare α-Al₂O₃(0001)", "note": "[Al with 3 Cl and 1 PEt₃, 3 H] → [vacancy, 3 H] + AlCl₃(PEt₃). With 3 Cl and 1 PEt₃, the Al atom has moved 4.7 Å from its site, and is already partly removed. With 3 Cl and 1 PEt₃, a ligand is mainly bonded to a neighbouring Al atom. In r²SCAN+rVV10 the last PEt₃'s uptake costs energy. Only forms that hold it on this Al atom were counted, so that state may be a forced one, whose energy includes the cost of opening the site, or a lower form was missed. The bonds that tie the atom to the surface fall from 3 to 1. By a learned potential, the surface with 3 Cl and 1 PEt₃ on its Al atom and 3 H on its O atoms is metastable by about 3.0 eV.", "r²SCAN+rVV10": 2.91, "HSE06-D3(BJ)": 3.29, "rev-vdW-DF2": 2.64, "RPBE": 0.82, "ωB97M-V": 3.0}, {"member": "bare β-Ga₂O₃(010)", "note": "[Ga with 3 Cl and 1 PEt₃, 3 H] → [vacancy, 3 H] + GaCl₃(PEt₃). With 3 Cl and 1 PEt₃, 2 of the surface's own O have changed site. That state's energy includes this, on which the methods can differ much. With 3 Cl and 1 PEt₃, the Ga atom has moved 4.2 Å from its site, and is already partly removed. With 3 Cl and 1 PEt₃, a ligand is mainly bonded to a neighbouring Ga atom. Around the vacancy, 1 of the surface's own O has changed site. That state's energy includes this, on which the methods can differ much. By a learned potential, the surface with 3 Cl and 1 PEt₃ on its Ga atom and 3 H on its O atoms is metastable by about 0.8 eV. The whole face can rebuild to a lower form.", "r²SCAN+rVV10": 3.24, "HSE06-D3(BJ)": 3.26, "rev-vdW-DF2": 2.68, "RPBE": 0.71, "ωB97M-V": 3.23}], "agreement": {"margin": 0.03, "all methods but RPBE": {"on_each_member's_sign": {"agree": 5, "disagree": 0}, "on_each_pair's_order": {"agree": 9, "disagree": 0, "too_close_to_tell": 1}}, "all methods": {"on_each_member's_sign": {"agree": 5, "disagree": 0}, "on_each_pair's_order": {"agree": 7, "disagree": 3}}, "HSE06-D3(BJ) against r²SCAN+rVV10": {"on_each_member's_sign": {"agree": 5, "disagree": 0}, "on_each_pair's_order": {"agree": 9, "disagree": 0, "too_close_to_tell": 1}, "mean_difference": 0.226, "mean_absolute_difference_as_percent_of_the_mean_size": 5.7, "mean_absolute_difference_in_changes_between_members_as_percent_of_their_mean_size": 16.2}, "rev-vdW-DF2 against r²SCAN+rVV10": {"on_each_member's_sign": {"agree": 5, "disagree": 0}, "on_each_pair's_order": {"agree": 10, "disagree": 0}, "mean_difference": -0.584, "mean_absolute_difference_as_percent_of_the_mean_size": 13.7, "mean_absolute_difference_in_changes_between_members_as_percent_of_their_mean_size": 11.4}, "ωB97M-V against r²SCAN+rVV10": {"on_each_member's_sign": {"agree": 5, "disagree": 0}, "on_each_pair's_order": {"agree": 10, "disagree": 0}, "mean_difference": 0.18, "mean_absolute_difference_as_percent_of_the_mean_size": 4.3, "mean_absolute_difference_in_changes_between_members_as_percent_of_their_mean_size": 11.5}, "RPBE against r²SCAN+rVV10": {"on_each_member's_sign": {"agree": 5, "disagree": 0}, "on_each_pair's_order": {"agree": 7, "disagree": 3}, "mean_difference": -2.87, "mean_absolute_difference_as_percent_of_the_mean_size": 67.1, "mean_absolute_difference_in_changes_between_members_as_percent_of_their_mean_size": 36.4}}}, {"quantity": "the energy of the whole removal from this site, in eV", "methods_and_checks": ["A model of a step in thermal atomic layer etching. Materials and reagents are varied systematically, so this pair needn't be a known or workable etch. Each value is the energy of its equation's right side less the left, so a large positive one is a very unfavourable step. What isn't in square brackets is a gas. Each gas is the one written molecule, though some would condense or form dimers, as those of Al and Ga do strongly. Plane-wave PAW DFT, with no zero-point terms. Learned potentials proposed the structures, r²SCAN+rVV10 converged them, and any other method is a single point on those. RPBE has no dispersion term, so can put a state that dispersion binds, as it does a large adsorbed molecule, far too high. This sort of step hasn't been checked against measurements on surfaces. With two or more ligands on the atom, one search alone can miss a far lower form. "], "members": [{"member": "bare bixbyite In₂O₃(111)", "note": "[surface] + 3 HCl + PEt₃ → [vacancy, 3 H] + InCl₃(PEt₃).", "r²SCAN+rVV10": -3.06, "HSE06-D3(BJ)": -3.22, "rev-vdW-DF2": -2.82, "RPBE": -2.68, "ωB97M-V": -3.0}, {"member": "bare bixbyite Y₂O₃(111)", "note": "[surface] + 3 HCl + PEt₃ → [vacancy, 3 H] + YCl₃(PEt₃).", "r²SCAN+rVV10": -1.81, "HSE06-D3(BJ)": -1.85, "rev-vdW-DF2": -1.6, "RPBE": -1.81, "ωB97M-V": -1.63}, {"member": "bare hexagonal La₂O₃(0001)", "note": "[surface] + 3 HCl + PEt₃ → [vacancy, 3 H] + LaCl₃(PEt₃). Its own record lists a doubt.", "r²SCAN+rVV10": -2.37, "HSE06-D3(BJ)": -2.42, "rev-vdW-DF2": -2.14, "RPBE": -2.54, "ωB97M-V": -2.26}, {"member": "bare α-Al₂O₃(0001)", "note": "[surface] + 3 HCl + PEt₃ → [vacancy, 3 H] + AlCl₃(PEt₃).", "r²SCAN+rVV10": -3.17, "HSE06-D3(BJ)": -3.06, "rev-vdW-DF2": -2.83, "RPBE": -2.5, "ωB97M-V": -2.93}, {"member": "bare β-Ga₂O₃(010)", "note": "[surface] + 3 HCl + PEt₃ → [vacancy, 3 H] + GaCl₃(PEt₃). Around the vacancy, 1 of the surface's own O has changed site. That state's energy includes this, on which the methods can differ much. The whole face can rebuild to a lower form.", "r²SCAN+rVV10": -5.74, "HSE06-D3(BJ)": -5.81, "rev-vdW-DF2": -5.33, "RPBE": -5.12, "ωB97M-V": -5.59}], "agreement": {"margin": 0.03, "all methods but RPBE": {"on_each_member's_sign": {"agree": 5, "disagree": 0}, "on_each_pair's_order": {"agree": 9, "disagree": 1}}, "all methods": {"on_each_member's_sign": {"agree": 5, "disagree": 0}, "on_each_pair's_order": {"agree": 8, "disagree": 2}}, "HSE06-D3(BJ) against r²SCAN+rVV10": {"on_each_member's_sign": {"agree": 5, "disagree": 0}, "on_each_pair's_order": {"agree": 9, "disagree": 1}, "mean_difference": -0.042, "mean_absolute_difference_as_percent_of_the_mean_size": 2.7, "mean_absolute_difference_in_changes_between_members_as_percent_of_their_mean_size": 6.6}, "rev-vdW-DF2 against r²SCAN+rVV10": {"on_each_member's_sign": {"agree": 5, "disagree": 0}, "on_each_pair's_order": {"agree": 9, "disagree": 0, "too_close_to_tell": 1}, "mean_difference": 0.286, "mean_absolute_difference_as_percent_of_the_mean_size": 8.9, "mean_absolute_difference_in_changes_between_members_as_percent_of_their_mean_size": 5.9}, "ωB97M-V against r²SCAN+rVV10": {"on_each_member's_sign": {"agree": 5, "disagree": 0}, "on_each_pair's_order": {"agree": 9, "disagree": 1}, "mean_difference": 0.148, "mean_absolute_difference_as_percent_of_the_mean_size": 4.6, "mean_absolute_difference_in_changes_between_members_as_percent_of_their_mean_size": 5.0}, "RPBE against r²SCAN+rVV10": {"on_each_member's_sign": {"agree": 5, "disagree": 0}, "on_each_pair's_order": {"agree": 8, "disagree": 2}, "mean_difference": 0.3, "mean_absolute_difference_as_percent_of_the_mean_size": 11.4, "mean_absolute_difference_in_changes_between_members_as_percent_of_their_mean_size": 26.6}}}, {"quantity": "the energy of the whole removal from the bulk crystal, in eV", "methods_and_checks": ["A model of a step in thermal atomic layer etching. Materials and reagents are varied systematically, so this pair needn't be a known or workable etch. Each value is the energy of its equation's right side less the left, so a large positive one is a very unfavourable step. What isn't in square brackets is a gas. Each gas is the one written molecule, though some would condense or form dimers, as those of Al and Ga do strongly. Plane-wave PAW DFT, with no zero-point terms. Learned potentials proposed the structures, r²SCAN+rVV10 converged them, and any other method is a single point on those. RPBE has no dispersion term, so can put a state that dispersion binds, as it does a large adsorbed molecule, far too high. This sort of step hasn't been checked against measurements on surfaces. With two or more ligands on the atom, one search alone can miss a far lower form. "], "members": [{"member": "bare bixbyite In₂O₃(111)", "note": "[In's share of the crystal] + 3 HCl + PEt₃ → InCl₃(PEt₃) + 1.5 H₂O. It doesn't depend on the face.", "r²SCAN+rVV10": -1.82, "HSE06-D3(BJ)": -2.07, "rev-vdW-DF2": -1.9, "RPBE": -2.37, "ωB97M-V": -1.82}, {"member": "bare bixbyite Y₂O₃(111)", "note": "[Y's share of the crystal] + 3 HCl + PEt₃ → YCl₃(PEt₃) + 1.5 H₂O. It doesn't depend on the face.", "r²SCAN+rVV10": -0.4, "HSE06-D3(BJ)": -0.45, "rev-vdW-DF2": -0.35, "RPBE": -0.93, "ωB97M-V": -0.25}, {"member": "bare hexagonal La₂O₃(0001)", "note": "[La's share of the crystal] + 3 HCl + PEt₃ → LaCl₃(PEt₃) + 1.5 H₂O. It doesn't depend on the face. Its own record lists a doubt.", "r²SCAN+rVV10": -0.84, "HSE06-D3(BJ)": -0.85, "rev-vdW-DF2": -0.75, "RPBE": -1.44, "ωB97M-V": -0.69}, {"member": "bare α-Al₂O₃(0001)", "note": "[Al's share of the crystal] + 3 HCl + PEt₃ → AlCl₃(PEt₃) + 1.5 H₂O. It doesn't depend on the face.", "r²SCAN+rVV10": -0.24, "HSE06-D3(BJ)": -0.29, "rev-vdW-DF2": -0.26, "RPBE": -0.79, "ωB97M-V": -0.09}, {"member": "bare β-Ga₂O₃(010)", "note": "[Ga's share of the crystal] + 3 HCl + PEt₃ → GaCl₃(PEt₃) + 1.5 H₂O. It doesn't depend on the face.", "r²SCAN+rVV10": -1.76, "HSE06-D3(BJ)": -1.94, "rev-vdW-DF2": -1.81, "RPBE": -2.2, "ωB97M-V": -1.66}], "agreement": {"margin": 0.03, "all methods but RPBE": {"on_each_member's_sign": {"agree": 5, "disagree": 0}, "on_each_pair's_order": {"agree": 10, "disagree": 0}}, "all methods": {"on_each_member's_sign": {"agree": 5, "disagree": 0}, "on_each_pair's_order": {"agree": 10, "disagree": 0}}, "HSE06-D3(BJ) against r²SCAN+rVV10": {"on_each_member's_sign": {"agree": 5, "disagree": 0}, "on_each_pair's_order": {"agree": 10, "disagree": 0}, "mean_difference": -0.108, "mean_absolute_difference_as_percent_of_the_mean_size": 10.7, "mean_absolute_difference_in_changes_between_members_as_percent_of_their_mean_size": 13.5}, "rev-vdW-DF2 against r²SCAN+rVV10": {"on_each_member's_sign": {"agree": 5, "disagree": 0}, "on_each_pair's_order": {"agree": 10, "disagree": 0}, "mean_difference": -0.002, "mean_absolute_difference_as_percent_of_the_mean_size": 5.7, "mean_absolute_difference_in_changes_between_members_as_percent_of_their_mean_size": 9.7}, "ωB97M-V against r²SCAN+rVV10": {"on_each_member's_sign": {"agree": 5, "disagree": 0}, "on_each_pair's_order": {"agree": 10, "disagree": 0}, "mean_difference": 0.11, "mean_absolute_difference_as_percent_of_the_mean_size": 10.9, "mean_absolute_difference_in_changes_between_members_as_percent_of_their_mean_size": 7.7}, "RPBE against r²SCAN+rVV10": {"on_each_member's_sign": {"agree": 5, "disagree": 0}, "on_each_pair's_order": {"agree": 10, "disagree": 0}, "mean_difference": -0.534, "mean_absolute_difference_as_percent_of_the_mean_size": 52.8, "mean_absolute_difference_in_changes_between_members_as_percent_of_their_mean_size": 7.5}}}]}